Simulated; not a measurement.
{"material": "I-42d CuAlSe₂(110) on Pnma NdScO₃(100)", "family": "junctions of semiconductors and insulators", "design": {"substrate": "NdScO3", "film": "CuAlSe2", "fit": 1}, "method": "One abrupt interface between two stoichiometric slabs in vacuum, at 0 K, with the film strained to the substrate. Indices are on the axes of each space group's standard setting. Each crystal was relaxed beforehand in r²SCAN+rVV10 in VASP. The learned potential PET-MAD ranked its faces and endings, and with D3 chose the arrangement, and but for magnetic metals and some other magnets set the film's thinning and inner displacements and each slab's far face, which DFT holds as they are. r²SCAN+rVV10 in our DFT code (PAW, 480 eV, dipole correction) relaxed up to 6 Å on each side of the interface, and the same atoms of each slab alone, for up to three pairs of endings. The values are those of the pair with the highest work of separation less the cost of its two cuts, which is the potential's less what the bare slabs gain in DFT. Band edges are those of the unstrained bulk crystals in HSE06, plus any spin–orbit shift from r²SCAN in VASP, lined up by the atoms' potentials in each slab's middle, and followed to the interface along any field there.", "check_against_measurements": {"summary": "The valence offsets were compared with published measurements on 103 pairs, whatever face was measured, and the conduction offsets on 40, many of them derived from measured gaps. They were 0.91 and 0.93 eV off (root mean square). Half of the valence offsets were within 0.38 eV, but 19 missed by over 1 eV, and the worst by 3.9 eV. Sorted afterwards, those with a face that is said to be made neutral by a partly filled plane, or with a warning of a field, did no better than predicting no change, and those with a gap of over 6 eV were about 1.2 eV off. The work and the dipole are unchecked. About a fifth of the library was added after this comparison: most of its magnets, ordered alloys and semimetals, every crystal of over 24 atoms, and those with Pr, Nd or a noble gas.", "properties": {"valence offset": {"bar": "missed, with a mean error in a change of 0.92 eV, against a bar of 0.35 and 1.76 for predicting no change", "least_change_taken_as_resolved": "0.95 eV"}, "conduction offset": {"bar": "missed, with a mean error in a change of 0.70 eV, against a bar of 0.35 and 1.42 for predicting no change", "least_change_taken_as_resolved": "0.95 eV"}}}, "known_limit": "Our DFT code often warns that a k-mesh, which is shifted off Γ, lacks the crystal's symmetry. For 107 bulk crystals with that warning, the HSE06 gaps were within 0.1 eV of VASP's. Its effect on the slabs is untested.", "warnings": ["The 4f electrons of Nd are held in the core, as for a trivalent atom, by pslibrary's PAW files with an added f projector that was set by agreement with VASP.", "In real NdScO₃, 4f levels can lie inside this gap, which may then be narrower by half an eV or more, and neither code has them.", "Nothing tests how far the two crystals would react in time, or whether this interface could be grown. Other faces, endings or oxygen contents can give very different values."], "substrate": {"formula": "NdScO3", "space_group": "Pnma", "lattice_lengths_A": [5.796, 8.004, 5.571], "face": "(100)", "cells_in_the_ending": 1, "outer_planes_before_relaxing": "O₂, NdO at 0.9 Å, Sc₂O at 1.2 Å, Nd at 1.5 Å", "on_the_relaxed_bare_face": "each element's outermost atom lies at a depth of 0.0 Å for O, 0.7 Å for Nd and 0.9 Å for Sc", "hse06_gap_eV": 6.12, "r2scan_rvv10_gap_without_spin_orbit_coupling_eV": 4.91, "spin_orbit_coupling_included": true, "bare_ionisation_energy_eV": 7.09, "bare_electron_affinity_eV": 0.97}, "film": {"formula": "CuAlSe2", "space_group": "I-42d", "lattice_lengths_A": [5.575, 5.575, 11.013], "face": "(110)", "cells_in_the_ending": 1, "outer_planes_before_relaxing": "CuAlSe₂, CuAlSe₂ at 2.0 Å", "on_the_relaxed_bare_face": "each element's outermost atom lies at a depth of 0.0 Å for Se, 0.9 Å for Cu and 1.0 Å for Al", "note": "The lattice lengths are the unstrained crystal's, and the bare levels the strained film's.", "hse06_gap_eV": 2.31, "r2scan_rvv10_gap_without_spin_orbit_coupling_eV": 1.52, "spin_orbit_coupling_included": true, "bare_ionisation_energy_eV": 6.03, "bare_electron_affinity_eV": 3.72}, "fit": "2 cells of CuAlSe₂(110) on 2 of NdScO₃(100), with [1-10] along [010], in 89.2 Å² and 236 atoms; the film is strained by +1.5% and +1.2% in the plane and −0.9% along its normal", "values": {"valence_offset_eV": 2.46, "conduction_offset_eV": -1.35, "work_of_separation_J_per_m2": 1.46, "shortest_distance_across_A": 1.76, "interface_dipole_eV": 1.41, "alignment": "straddling (type I), with the lower conduction edge in CuAlSe₂ and the higher valence edge in CuAlSe₂"}, "standard_errors": {}, "definitions": {"valence_offset_eV": "The film's valence edge less the substrate's.", "conduction_offset_eV": "The film's conduction edge less the substrate's.", "work_of_separation_J_per_m2": "The energy to part the interface into two relaxed slabs, with the film still strained.", "shortest_distance_across_A": "The shortest distance between an atom of the substrate and one of the film.", "interface_dipole_eV": "How far joining raises the film's levels against the substrate's, from where a common vacuum level puts them."}, "search": ["the learned potential PET-MAD, with D3's dispersion, relaxed 32 placings, and has a work of separation of 1.46 J/m² for this one", "NdScO₃ ends, before relaxing and in one cell of its face, in O₂, NdO at 0.9 Å, Sc₂O at 1.2 Å, Nd at 1.5 Å", "CuAlSe₂ ends, before relaxing and in one cell of its face, in CuAlSe₂, CuAlSe₂ at 2.0 Å", "the potential has no spin, and was given La in place of Nd"], "other_endings": [], "bonding": "shortest distance across 1.76 Å (Al–O, the film's atom first); contacts within 1.17 times their covalent radii and 0.7 Å of both atoms' shortest: Al–O 2.2 per nm² at 1.76 Å, Cu–O 2.2 per nm² at 2.00–2.01 Å, Se–Nd 4.5 per nm² at 2.93–3.32 Å", "structure": {"cell_A": [[0.0, 8.004, 0.0], [-11.143, 0.0, 0.0], [0.0, 0.0, 56.0]], "symbols": "O O Nd O Sc Sc O Nd O O O O Nd O Sc Sc O Nd O O O O Nd O Sc Sc O Nd O O O O Nd O Sc Sc O Nd O O O O Nd O Sc Sc O Nd O O O O Nd O Sc Sc O Nd O O O O Nd O Sc Sc O Nd O O O O Nd O Sc Sc O Nd O O O O Nd O Sc Sc O Nd O O O O Nd O Sc Sc O Nd O O O O Nd O Sc Sc O Nd O O O O Nd O Sc Sc O Nd O O O O Nd O Sc Sc O Nd O O O O Nd O Sc Sc O Nd O O Se Cu Al Se Se Cu Al Se Se Cu Al Se Se Cu Al Se Se Cu Al Se Se Cu Al Se Se Cu Al Se Se Cu Al Se Se Cu Al Se Se Cu Al Se Se Cu Al Se Se Cu Al Se Se Cu Al Se Se Cu Al Se Se Cu Al Se Se Cu Al Se Se Cu Al Se Se Cu Al Se Se Cu Al Se Se Cu Al Se Se Cu Al Se Se Cu Al Se Se Cu Al Se Se Cu Al Se", "substrate_atoms": 140, "positions_from_the_learned_potential_A": [[-1.95, 3.89, 6.6], [-1.95, 0.12, 6.6], [-2.71, 6.01, 7.28], [-5.09, 2.0, 7.21], [-5.74, 0.1, 7.55], [-5.74, 3.91, 7.55], [-0.36, 6.0, 7.56], [-2.82, 2.01, 7.68], [-3.96, 4.39, 8.67], [-3.96, 7.61, 8.67], [-1.1, 3.61, 9.28], [-1.1, 0.39, 9.28], [-5.48, 6.0, 10.07], [-3.35, 2.0, 10.19], [-2.82, 0.02, 10.4], [-2.82, 3.99, 10.4], [-2.25, 6.0, 10.53], [-0.08, 2.0, 10.74], [-4.47, 4.46, 11.59], [-4.47, 7.55, 11.59], [-1.69, 3.54, 12.18], [-1.69, 0.46, 12.18], [-2.87, 6.0, 13.0], [-4.96, 2.0, 13.1], [-5.57, 0.0, 13.33], [-5.57, 4.0, 13.33], [-0.61, 6.0, 13.56], [-2.7, 2.0, 13.66], [-3.89, 4.46, 14.49], [-3.89, 7.55, 14.49], [-1.1, 3.54, 15.08], [-1.1, 0.46, 15.08], [-5.49, 6.0, 15.9], [-3.39, 2.0, 16.0], [-2.79, 0.0, 16.23], [-2.79, 4.0, 16.23], [-2.18, 6.0, 16.46], [-0.08, 2.0, 16.56], [-4.47, 4.46, 17.38], [-4.47, 7.55, 17.38], [-1.69, 3.54, 17.97], [-1.69, 0.46, 17.97], [-2.87, 6.0, 18.8], [-4.96, 2.0, 18.9], [-5.57, 0.0, 19.13], [-5.57, 4.0, 19.13], [-0.61, 6.0, 19.36], [-2.7, 2.0, 19.46], [-3.89, 4.46, 20.28], [-3.89, 7.55, 20.28], [-1.1, 3.58, 20.85], [-1.1, 0.4, 20.86], [-5.52, 6.0, 21.85], [-3.27, 2.0, 21.92], [-2.76, 7.98, 22.01], [-2.78, 4.02, 21.98], [-2.28, 6.0, 22.25], [-0.07, 1.98, 22.31], [-4.46, 4.25, 23.16], [-4.41, 7.73, 23.23], [-1.63, 3.67, 23.76], [-1.65, 0.37, 23.76], [-2.77, 5.94, 24.67], [-5.25, 1.98, 24.75], [-5.5, 7.92, 24.89], [-5.52, 4.08, 24.94], [-0.44, 6.0, 24.8], [-2.92, 2.05, 24.88], [-3.73, 4.15, 25.83], [-3.77, 7.8, 26.08], [-7.52, 3.89, 6.6], [-7.52, 0.12, 6.6], [-8.28, 6.01, 7.28], [-10.66, 2.0, 7.21], [-0.17, 0.1, 7.55], [-0.17, 3.91, 7.55], [-5.93, 6.0, 7.56], [-8.39, 2.01, 7.68], [-9.53, 4.39, 8.67], [-9.53, 7.61, 8.67], [-6.67, 3.61, 9.28], [-6.67, 0.39, 9.28], [-11.05, 6.0, 10.07], [-8.92, 2.0, 10.19], [-8.4, 0.02, 10.4], [-8.4, 3.99, 10.4], [-7.83, 6.0, 10.53], [-5.65, 2.0, 10.74], [-10.04, 4.46, 11.59], [-10.04, 7.55, 11.59], [-7.26, 3.54, 12.18], [-7.26, 0.46, 12.18], [-8.44, 6.0, 13.0], [-10.54, 2.0, 13.1], [0.0, 0.0, 13.33], [0.0, 4.0, 13.33], [-6.18, 6.0, 13.56], [-8.27, 2.0, 13.66], [-9.46, 4.46, 14.49], [-9.46, 7.55, 14.49], [-6.67, 3.54, 15.08], [-6.67, 0.46, 15.08], [-11.06, 6.0, 15.9], [-8.96, 2.0, 16.0], [-8.36, 0.0, 16.23], [-8.36, 4.0, 16.23], [-7.75, 6.0, 16.46], [-5.66, 2.0, 16.56], [-10.04, 4.46, 17.38], [-10.04, 7.55, 17.38], [-7.26, 3.54, 17.97], [-7.26, 0.46, 17.97], [-8.44, 6.0, 18.8], [-10.54, 2.0, 18.9], [0.0, 0.0, 19.13], [0.0, 4.0, 19.13], [-6.18, 6.0, 19.36], [-8.27, 2.0, 19.46], [-9.46, 4.46, 20.28], [-9.46, 7.55, 20.28], [-6.67, 3.59, 20.86], [-6.67, 0.43, 20.85], [-11.09, 6.01, 21.81], [-8.85, 2.0, 21.93], [-8.35, 7.98, 21.99], [-8.34, 4.03, 22.02], [-7.84, 6.0, 22.22], [-5.64, 2.02, 22.33], [-9.99, 4.36, 23.23], [-10.04, 7.68, 23.16], [-7.24, 3.64, 23.78], [-7.22, 0.32, 23.76], [-8.35, 6.04, 24.67], [-10.72, 2.02, 24.65], [-11.08, 7.96, 24.93], [-11.06, 4.06, 24.89], [-5.97, 6.01, 24.57], [-8.44, 1.93, 24.93], [-9.33, 4.1, 26.09], [-9.31, 7.84, 25.83], [-4.33, 7.93, 49.4], [-5.27, 1.83, 48.43], [-5.2, 6.07, 48.36], [-9.85, 7.98, 49.01], [-1.64, 1.82, 47.12], [-3.28, 7.8, 47.28], [-8.46, 7.88, 47.1], [-1.61, 5.93, 47.06], [-9.89, 7.9, 45.13], [-5.71, 5.89, 45.24], [-5.72, 1.94, 45.16], [-4.37, 7.93, 45.12], [-1.54, 5.92, 43.2], [-8.47, 7.91, 43.19], [-2.91, 7.91, 43.19], [-1.53, 1.89, 43.19], [-4.32, 7.9, 41.25], [-5.68, 1.91, 41.24], [-5.69, 5.91, 41.24], [-9.89, 7.92, 41.24], [-1.54, 1.92, 39.29], [-2.9, 7.91, 39.29], [-8.48, 7.91, 39.29], [-1.53, 5.9, 39.28], [-9.89, 7.9, 37.34], [-5.68, 5.91, 37.34], [-5.69, 1.91, 37.33], [-4.32, 7.92, 37.33], [-1.54, 5.92, 35.39], [-8.47, 7.91, 35.38], [-2.91, 7.91, 35.38], [-1.53, 1.89, 35.38], [-4.32, 7.9, 33.44], [-5.68, 1.91, 33.43], [-5.69, 5.91, 33.43], [-9.89, 7.92, 33.42], [-1.53, 1.93, 31.48], [-2.92, 7.94, 31.46], [-8.48, 7.92, 31.47], [-1.56, 5.92, 31.52], [-9.84, 7.9, 29.49], [-5.7, 5.86, 29.57], [-5.69, 1.94, 29.58], [-4.4, 7.93, 29.56], [-1.58, 5.95, 27.74], [-2.76, 3.8, 27.57], [-2.99, 7.91, 27.64], [-1.44, 1.75, 27.48], [-9.9, 3.92, 49.4], [-10.84, 5.83, 48.43], [-10.77, 2.07, 48.36], [-4.27, 3.97, 49.01], [-7.21, 5.82, 47.12], [-8.85, 3.8, 47.28], [-2.89, 3.87, 47.1], [-7.18, 1.93, 47.06], [-4.32, 3.9, 45.13], [-0.14, 1.89, 45.24], [-0.15, 5.94, 45.16], [-9.94, 3.93, 45.12], [-7.11, 1.92, 43.2], [-2.9, 3.91, 43.19], [-8.48, 3.91, 43.19], [-7.1, 5.9, 43.19], [-9.89, 3.89, 41.25], [-0.11, 5.91, 41.24], [-0.12, 1.91, 41.24], [-4.32, 3.92, 41.24], [-7.11, 5.92, 39.29], [-8.47, 3.91, 39.29], [-2.91, 3.91, 39.29], [-7.1, 1.89, 39.28], [-4.32, 3.89, 37.34], [-0.11, 1.91, 37.34], [-0.12, 5.91, 37.33], [-9.89, 3.92, 37.33], [-7.11, 1.92, 35.39], [-2.9, 3.91, 35.38], [-8.48, 3.91, 35.38], [-7.1, 5.9, 35.38], [-9.89, 3.89, 33.44], [-0.11, 5.91, 33.43], [-0.12, 1.91, 33.43], [-4.32, 3.92, 33.42], [-7.12, 5.93, 31.5], [-8.49, 3.92, 31.46], [-2.9, 3.92, 31.47], [-7.13, 1.92, 31.49], [-4.28, 3.89, 29.51], [-0.14, 1.86, 29.5], [-0.12, 5.95, 29.6], [-9.97, 3.93, 29.55], [-7.14, 2.04, 27.66], [-8.28, 7.84, 27.57], [-8.55, 4.13, 27.65], [-6.93, 5.83, 27.53]], "relaxed_positions_A": [[-1.95, 3.89, 6.6], [-1.95, 0.12, 6.6], [-2.71, 6.01, 7.28], [-5.09, 2.0, 7.21], [-5.74, 0.1, 7.55], [-5.74, 3.91, 7.55], [-0.36, 6.0, 7.56], [-2.82, 2.01, 7.68], [-3.96, 4.39, 8.67], [-3.96, 7.61, 8.67], [-1.1, 3.61, 9.28], [-1.1, 0.39, 9.28], [-5.48, 6.0, 10.07], [-3.35, 2.0, 10.19], [-2.82, 0.02, 10.4], [-2.82, 3.99, 10.4], [-2.25, 6.0, 10.53], [-0.08, 2.0, 10.74], [-4.47, 4.46, 11.59], [-4.47, 7.55, 11.59], [-1.69, 3.54, 12.18], [-1.69, 0.46, 12.18], [-2.87, 6.0, 13.0], [-4.96, 2.0, 13.1], [-5.57, 0.0, 13.33], [-5.57, 4.0, 13.33], [-0.61, 6.0, 13.56], [-2.7, 2.0, 13.66], [-3.89, 4.46, 14.49], [-3.89, 7.55, 14.49], [-1.1, 3.54, 15.08], [-1.1, 0.46, 15.08], [-5.49, 6.0, 15.9], [-3.39, 2.0, 16.0], [-2.79, 0.0, 16.23], [-2.79, 4.0, 16.23], [-2.18, 6.0, 16.46], [-0.08, 2.0, 16.56], [-4.47, 4.46, 17.38], [-4.47, 7.55, 17.38], [-1.69, 3.54, 17.97], [-1.69, 0.46, 17.97], [-2.87, 6.0, 18.8], [-4.96, 2.0, 18.9], [-5.57, 0.0, 19.13], [-5.57, 4.0, 19.13], [-0.61, 6.0, 19.36], [-2.7, 2.0, 19.46], [-3.89, 4.46, 20.28], [-3.89, 7.55, 20.28], [-1.1, 3.53, 20.84], [-1.1, 0.45, 20.84], [-5.51, 6.0, 21.81], [-3.34, 2.0, 21.85], [-2.76, 7.99, 21.99], [-2.77, 4.01, 21.97], [-2.23, 6.0, 22.21], [-0.08, 1.98, 22.31], [-4.46, 4.3, 23.11], [-4.41, 7.66, 23.18], [-1.63, 3.63, 23.73], [-1.64, 0.44, 23.72], [-2.78, 5.95, 24.57], [-5.19, 1.97, 24.68], [-5.5, 7.9, 24.84], [-5.53, 4.08, 24.9], [-0.49, 6.01, 24.7], [-2.92, 2.06, 24.9], [-3.72, 4.18, 25.76], [-3.72, 7.77, 25.97], [-7.52, 3.89, 6.6], [-7.52, 0.12, 6.6], [-8.28, 6.01, 7.28], [-10.66, 2.0, 7.21], [-0.17, 0.1, 7.55], [-0.17, 3.91, 7.55], [-5.93, 6.0, 7.56], [-8.39, 2.01, 7.68], [-9.53, 4.39, 8.67], [-9.53, 7.61, 8.67], [-6.67, 3.61, 9.28], [-6.67, 0.39, 9.28], [-11.05, 6.0, 10.07], [-8.92, 2.0, 10.19], [-8.4, 0.02, 10.4], [-8.4, 3.99, 10.4], [-7.83, 6.0, 10.53], [-5.65, 2.0, 10.74], [-10.04, 4.46, 11.59], [-10.04, 7.55, 11.59], [-7.26, 3.54, 12.18], [-7.26, 0.46, 12.18], [-8.44, 6.0, 13.0], [-10.54, 2.0, 13.1], [0.0, 0.0, 13.33], [0.0, 4.0, 13.33], [-6.18, 6.0, 13.56], [-8.27, 2.0, 13.66], [-9.46, 4.46, 14.49], [-9.46, 7.55, 14.49], [-6.67, 3.54, 15.08], [-6.67, 0.46, 15.08], [-11.06, 6.0, 15.9], [-8.96, 2.0, 16.0], [-8.36, 0.0, 16.23], [-8.36, 4.0, 16.23], [-7.75, 6.0, 16.46], [-5.66, 2.0, 16.56], [-10.04, 4.46, 17.38], [-10.04, 7.55, 17.38], [-7.26, 3.54, 17.97], [-7.26, 0.46, 17.97], [-8.44, 6.0, 18.8], [-10.54, 2.0, 18.9], [0.0, 0.0, 19.13], [0.0, 4.0, 19.13], [-6.18, 6.0, 19.36], [-8.27, 2.0, 19.46], [-9.46, 4.46, 20.28], [-9.46, 7.55, 20.28], [-6.68, 3.55, 20.85], [-6.68, 0.48, 20.85], [-11.07, 6.01, 21.76], [-8.92, 2.0, 21.85], [-8.34, 7.99, 21.97], [-8.33, 4.01, 22.0], [-7.81, 6.0, 22.2], [-5.65, 2.02, 22.33], [-9.98, 4.42, 23.19], [-10.05, 7.66, 23.11], [-7.24, 3.57, 23.75], [-7.22, 0.37, 23.73], [-8.36, 6.04, 24.58], [-10.69, 2.03, 24.61], [-11.09, 7.96, 24.88], [-11.07, 4.08, 24.84], [-6.02, 6.0, 24.49], [-8.46, 1.92, 24.95], [-9.3, 4.15, 25.99], [-9.3, 7.82, 25.76], [-4.33, 7.94, 49.33], [-5.26, 1.85, 48.36], [-5.2, 6.09, 48.29], [-9.84, 7.99, 48.94], [-1.64, 1.84, 47.05], [-3.27, 7.82, 47.21], [-8.45, 7.89, 47.03], [-1.61, 5.95, 46.99], [-9.88, 7.92, 45.06], [-5.7, 5.91, 45.17], [-5.72, 1.96, 45.09], [-4.36, 7.95, 45.05], [-1.53, 5.94, 43.13], [-8.47, 7.93, 43.12], [-2.9, 7.93, 43.12], [-1.53, 1.91, 43.12], [-4.31, 7.91, 41.18], [-5.68, 1.92, 41.17], [-5.69, 5.93, 41.17], [-9.89, 7.94, 41.16], [-1.53, 1.94, 39.22], [-2.89, 7.93, 39.22], [-8.47, 7.93, 39.22], [-1.53, 5.91, 39.21], [-9.88, 7.91, 37.27], [-5.68, 5.92, 37.27], [-5.69, 1.93, 37.26], [-4.32, 7.94, 37.26], [-1.53, 5.94, 35.32], [-8.47, 7.93, 35.31], [-2.9, 7.93, 35.31], [-1.53, 1.91, 35.31], [-4.31, 7.91, 33.37], [-5.68, 1.92, 33.36], [-5.69, 5.93, 33.36], [-9.89, 7.94, 33.35], [-1.52, 1.94, 31.4], [-2.91, 7.95, 31.39], [-8.47, 7.93, 31.4], [-1.55, 5.94, 31.45], [-9.82, 7.91, 29.41], [-5.66, 5.86, 29.52], [-5.67, 1.95, 29.51], [-4.38, 7.93, 29.47], [-1.54, 5.94, 27.64], [-2.76, 3.8, 27.48], [-2.96, 7.88, 27.55], [-1.43, 1.75, 27.41], [-9.9, 3.94, 49.33], [-10.83, 5.85, 48.36], [-10.77, 2.09, 48.29], [-4.27, 3.99, 48.94], [-7.21, 5.84, 47.05], [-8.85, 3.81, 47.21], [-2.88, 3.89, 47.03], [-7.18, 1.95, 46.99], [-4.31, 3.92, 45.06], [-0.13, 1.91, 45.17], [-0.15, 5.96, 45.09], [-9.94, 3.95, 45.05], [-7.1, 1.94, 43.13], [-2.89, 3.93, 43.12], [-8.47, 3.93, 43.12], [-7.1, 5.91, 43.12], [-9.88, 3.91, 41.18], [-0.11, 5.92, 41.17], [-0.12, 1.93, 41.17], [-4.32, 3.94, 41.16], [-7.1, 5.94, 39.22], [-8.47, 3.93, 39.22], [-2.9, 3.93, 39.22], [-7.1, 1.91, 39.21], [-4.31, 3.91, 37.27], [-0.11, 1.92, 37.27], [-0.12, 5.93, 37.26], [-9.89, 3.94, 37.26], [-7.1, 1.94, 35.32], [-2.89, 3.93, 35.31], [-8.47, 3.93, 35.31], [-7.1, 5.91, 35.31], [-9.88, 3.91, 33.37], [-0.11, 5.92, 33.36], [-0.12, 1.93, 33.36], [-4.32, 3.94, 33.35], [-7.12, 5.93, 31.43], [-8.48, 3.93, 31.39], [-2.9, 3.93, 31.41], [-7.11, 1.93, 31.42], [-4.26, 3.89, 29.43], [-0.1, 1.88, 29.45], [-0.11, 5.96, 29.53], [-9.95, 3.94, 29.46], [-7.12, 2.08, 27.57], [-8.27, 7.86, 27.47], [-8.52, 4.18, 27.56], [-6.89, 5.86, 27.44]], "largest_force_eV_per_A": 0.065}, "run_times": ["structure search with the learned potential PET-MAD and D3 (236 atoms): 568 s on 16 vCPUs (AMD EPYC).", "r²SCAN+rVV10 potentials and edges of a bulk crystal in our DFT code, 2 runs (8 to 20 atoms): 7 to 8 s each on 16 vCPUs (AMD EPYC).", "HSE06 band edges of a bulk crystal in our DFT code (20 atoms): 75 s on 60 vCPUs (AMD EPYC).", "HSE06 band edges of a bulk crystal in our DFT code (8 atoms): 10 s on 16 vCPUs (AMD EPYC).", "r²SCAN+rVV10 relaxation of a slab in our DFT code, 3 runs (96 to 236 atoms): 180 to 1,825 s each on 16 vCPUs (Intel Xeon).", "r²SCAN+rVV10 single point of a slab in our DFT code, 3 runs (96 to 236 atoms): 106 to 494 s each on 16 vCPUs (Intel Xeon)."]}